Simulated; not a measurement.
{"series": "Wet etching by H₃O⁺ (hydrolysis), with 3 further water molecules: M(OH)₂–OM(OH)₂", "what_changes": "the element M", "about": "These values are gathered from the members' own records, and the series may have further members that aren't given here. A pair of members is compared in the methods that have both. The methods disagree on it if two put it in opposite orders, each by more than any stated margin, and it's otherwise too close to tell if one is within that margin. Signs are counted likewise. A percentage is null where the mean size is within the margin. Agreement between methods doesn't show that they're right.", "quantities": [{"quantity": "the free-energy barrier at 25 °C, in kJ/mol, as the largest rise from the separate reactants, their complex or an intermediate", "methods_and_checks": ["Each cluster is a free molecule, whose name gives the bond that breaks after a dash, or as atoms 1 and 2 of its SMILES, and one step's rate isn't a film's etch rate. The functionals' values are def2-TZVPD single points by PySCF 2.15.1, in SMD water unless another continuum is named, on B3LYP-D4's structures, which a learned potential proposed, and with B3LYP-D4's vibrations. Any CCSD(T) is Psi4 1.11's DLPNO, with MP2's correction to the basis limit and ωB97M-V's solvation. The separate reactants are the cluster alone, and the etchant with its waters, each at 1 mol/L but for water, which is pure. Every method's barrier is along the path whose top is the lowest found by ωB97M-V, though it may start from a minimum beside that path, and every method's highest free energy is on that same path, which needn't be the lowest by the other methods. These calculations missed their check against measurements. ωB97M-V's barriers are 13 kJ/mol (17%) off on average for molecules in water, and order 49 of 53 clearly different pairs rightly, but its differences are about as far off as the measured ones are large. Against films' etch rates it's 27 kJ/mol (30%) off for Si, Ge and their compounds, and 44 (54%) too low for metals' oxides. It orders only 24 of 35 clear pairs of films rightly, and wrongly makes nitride faster than silica in dilute HF, and Ge slower than Si in H₂O₂.", "H₃O⁺ has to stay beside the bond, and one of its own few waters attacks, so its barrier is probably higher than in a bath. ", "Water's own path also runs in such a bath, so a barrier above water's doesn't mean that this etchant slows the step."], "members": [{"member": "As(OH)₂–OAs(OH)₂", "note": "Associative.", "ωB97M-V": 57.8, "PBE0-D3(BJ)": 59.0, "r²SCAN-D4": 58.7, "LC-ωPBE-D3(BJ)": 68.2, "ωB97M-V in C-PCM": 82.7}, {"member": "Sb(OH)₂–OSb(OH)₂", "note": "Associative.", "ωB97M-V": 26.1, "PBE0-D3(BJ)": 18.2, "r²SCAN-D4": 15.6, "LC-ωPBE-D3(BJ)": 24.4, "ωB97M-V in C-PCM": 42.0}], "agreement": {"margin": 4.0, "all methods": {"on_each_member's_sign": {"agree": 2, "disagree": 0}, "on_each_pair's_order": {"agree": 1, "disagree": 0}}, "PBE0-D3(BJ) against ωB97M-V": {"on_each_member's_sign": {"agree": 2, "disagree": 0}, "on_each_pair's_order": {"agree": 1, "disagree": 0}, "mean_difference": -3.35, "mean_absolute_difference_as_percent_of_the_mean_size": 10.8, "mean_absolute_difference_in_changes_between_members_as_percent_of_their_mean_size": 28.7}, "r²SCAN-D4 against ωB97M-V": {"on_each_member's_sign": {"agree": 2, "disagree": 0}, "on_each_pair's_order": {"agree": 1, "disagree": 0}, "mean_difference": -4.8, "mean_absolute_difference_as_percent_of_the_mean_size": 13.6, "mean_absolute_difference_in_changes_between_members_as_percent_of_their_mean_size": 36.0}, "LC-ωPBE-D3(BJ) against ωB97M-V": {"on_each_member's_sign": {"agree": 2, "disagree": 0}, "on_each_pair's_order": {"agree": 1, "disagree": 0}, "mean_difference": 4.35, "mean_absolute_difference_as_percent_of_the_mean_size": 14.4, "mean_absolute_difference_in_changes_between_members_as_percent_of_their_mean_size": 38.2}, "ωB97M-V in C-PCM against ωB97M-V": {"on_each_member's_sign": {"agree": 2, "disagree": 0}, "on_each_pair's_order": {"agree": 1, "disagree": 0}, "mean_difference": 20.4, "mean_absolute_difference_as_percent_of_the_mean_size": 48.6, "mean_absolute_difference_in_changes_between_members_as_percent_of_their_mean_size": 28.4}}}, {"quantity": "the path's highest free energy above the separate reactants at 25 °C, in kJ/mol", "methods_and_checks": ["Each cluster is a free molecule, whose name gives the bond that breaks after a dash, or as atoms 1 and 2 of its SMILES, and one step's rate isn't a film's etch rate. The functionals' values are def2-TZVPD single points by PySCF 2.15.1, in SMD water unless another continuum is named, on B3LYP-D4's structures, which a learned potential proposed, and with B3LYP-D4's vibrations. Any CCSD(T) is Psi4 1.11's DLPNO, with MP2's correction to the basis limit and ωB97M-V's solvation. The separate reactants are the cluster alone, and the etchant with its waters, each at 1 mol/L but for water, which is pure. Every method's barrier is along the path whose top is the lowest found by ωB97M-V, though it may start from a minimum beside that path, and every method's highest free energy is on that same path, which needn't be the lowest by the other methods. These calculations missed their check against measurements. ωB97M-V's barriers are 13 kJ/mol (17%) off on average for molecules in water, and order 49 of 53 clearly different pairs rightly, but its differences are about as far off as the measured ones are large. Against films' etch rates it's 27 kJ/mol (30%) off for Si, Ge and their compounds, and 44 (54%) too low for metals' oxides. It orders only 24 of 35 clear pairs of films rightly, and wrongly makes nitride faster than silica in dilute HF, and Ge slower than Si in H₂O₂.", "H₃O⁺ has to stay beside the bond, and one of its own few waters attacks, so its barrier is probably higher than in a bath. ", "Water's own path also runs in such a bath, so a barrier above water's doesn't mean that this etchant slows the step."], "members": [{"member": "As(OH)₂–OAs(OH)₂", "ωB97M-V": 57.8, "PBE0-D3(BJ)": 59.0, "r²SCAN-D4": 58.7, "LC-ωPBE-D3(BJ)": 68.2, "ωB97M-V in C-PCM": 82.7}, {"member": "Sb(OH)₂–OSb(OH)₂", "ωB97M-V": 26.1, "PBE0-D3(BJ)": 17.3, "r²SCAN-D4": 14.3, "LC-ωPBE-D3(BJ)": 24.4, "ωB97M-V in C-PCM": 42.0}], "agreement": {"margin": 4.0, "all methods": {"on_each_member's_sign": {"agree": 2, "disagree": 0}, "on_each_pair's_order": {"agree": 1, "disagree": 0}}, "PBE0-D3(BJ) against ωB97M-V": {"on_each_member's_sign": {"agree": 2, "disagree": 0}, "on_each_pair's_order": {"agree": 1, "disagree": 0}, "mean_difference": -3.8, "mean_absolute_difference_as_percent_of_the_mean_size": 11.9, "mean_absolute_difference_in_changes_between_members_as_percent_of_their_mean_size": 31.5}, "r²SCAN-D4 against ωB97M-V": {"on_each_member's_sign": {"agree": 2, "disagree": 0}, "on_each_pair's_order": {"agree": 1, "disagree": 0}, "mean_difference": -5.45, "mean_absolute_difference_as_percent_of_the_mean_size": 15.1, "mean_absolute_difference_in_changes_between_members_as_percent_of_their_mean_size": 40.1}, "LC-ωPBE-D3(BJ) against ωB97M-V": {"on_each_member's_sign": {"agree": 2, "disagree": 0}, "on_each_pair's_order": {"agree": 1, "disagree": 0}, "mean_difference": 4.35, "mean_absolute_difference_as_percent_of_the_mean_size": 14.4, "mean_absolute_difference_in_changes_between_members_as_percent_of_their_mean_size": 38.2}, "ωB97M-V in C-PCM against ωB97M-V": {"on_each_member's_sign": {"agree": 2, "disagree": 0}, "on_each_pair's_order": {"agree": 1, "disagree": 0}, "mean_difference": 20.4, "mean_absolute_difference_as_percent_of_the_mean_size": 48.6, "mean_absolute_difference_in_changes_between_members_as_percent_of_their_mean_size": 28.4}}}]}